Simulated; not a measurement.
{"formula": "Ra2PtH6", "space_group": "Cmce", "property": "Bader charges", "method": {"name": "r²SCAN, with Bader's analysis of the density", "program": "our DFT code", "known_error": "In our tests on over 100 crystals, our DFT code's and VASP's mean charges of an element differed by 0.01 e in the median, and by about 0.3 e at most, in perchlorates, where our DFT code's match a calculation with all the electrons."}, "notes": ["Sites are numbered by element in the order of the structure's list, and are given only where an element's atoms differ by 0.05 e or more.", "A Bader charge is not an oxidation state: in a salt it's usually smaller, and in an alloy it also counts how the atoms share the space.", "Our own script averages the atoms' charges, and gives any maximum of the density on a bond between two like atoms of a non-metal or metalloid to those atoms.", "The values leave out spin–orbit coupling.", "The remaining notes are on the crystal's structure and ground state.", "Nearly all the compounds of Ra from which the hull is built are copies of like elements' compounds, so a missing competing phase is likelier than usual.", "The gap in r²SCAN is typically 20 to 30% too narrow, by our tests.", "With spin–orbit coupling a gap in r²SCAN is usually too narrow, so it needn't be nearer the real one than the gap without."], "values": {"mean_charges_e": {"Ra": 1.52, "Pt": -0.28, "H": -0.46}, "charges_of_unlike_sites_e": {"H1": -0.33, "H2": -0.72, "H3": -0.32}, "mean_basin_volumes_Å3": {"Ra": 30.1, "Pt": 24.5, "H": 9.6}}, "structure": {"cell": {"a": 14.893, "b": 6.187, "c": 6.189}, "sites": [["Ra", "8d", 0.3599, 0, 0], ["Pt", "4a", 0, 0, 0], ["H", "8d", 0.111, 0, 0], ["H", "8e", 0.25, 0.25, 0.25], ["H", "8f", 0, 0.1894, 0.8104]], "relaxed_in": "r²SCAN", "starting_structure": "a guess, made by putting other elements into another crystal's structure, with its cell estimated from like compounds, by learned potentials and a fit to DFT's volumes"}, "ground_state": {"method": "r²SCAN", "program": "our DFT code", "energy_above_hull_meV_per_atom": 0, "magnetic_order": "none"}, "run_times": {"this_property": ["Our DFT code, r²SCAN single point with Bader charges (18 atoms, 144 k-points): 45 s on 4 vCPUs (Intel Xeon)."]}}